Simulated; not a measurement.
{"series": "Reactions of GeCl4 in the gas: exchange at Ge–Cl", "what_changes": "the other molecule", "about": "These values are gathered from the members' own records, and the series may have further members that aren't given here. A pair of members is compared in the methods that have both. The methods disagree on it if two put it in opposite orders, each by more than any stated margin, and it's otherwise too close to tell if one is within that margin. Signs are counted likewise. A percentage is null where the mean size is within the margin. Agreement between methods doesn't show that they're right.", "quantities": [{"quantity": "the reaction's enthalpy at 298 K, in kJ/mol", "methods_and_checks": ["Single points in def2-TZVPD in PySCF, on ωB97X-D3(BJ) structures (or in a few cases ωB97X-V's) that the learned potential OrbMol-v2 proposed, with harmonic thermal terms. Each is one reaction of free molecules in the gas, which was listed by rule, and the pair may react faster in another way. Against measurements on small molecules, ωB97M-V missed three of our five marks. Its reaction enthalpies are off by 7 kJ/mol on average (8%) in 27 cases with no transition metal, which passed, and by 20 (24%) in 14 with one, which missed. Its 16 rates of abstraction are off threefold on average, which passed. Its 12 other rates are off twentyfold, and their changes between like cases by 106%, which missed. The worst are its only two of transition metals: Ti(NMe2)4 with NH3 is ten million times too slow, for no known reason, and Fe(CO)4 with H2, which changes spin, 20,000 times too fast. Its 20 activation energies are off by 7 kJ/mol (42%), which missed. In that order CCSD(T), which lacks that Ti case, is off by 6%, 16%, elevenfold, eightfold and 21%. Four more cases have no calculated rate. Nearly all the rates are of silanes and germanes, and none is of Mo, W, Ru, Rh or Ir, nor of an exchange between centres, a silylation, an addition to an oxo or a transfer of O."], "members": [{"member": "GeCl4 + (CH3)2NNH2 → GeCl3NHN(CH3)2 + HCl", "ωB97M-V": 29.0, "PW6B95-D3(BJ)": 33.5, "PBE0-D3(BJ)": 32.0, "r²SCAN-D4": 31.9}, {"member": "GeCl4 + (CH3)3CNH2 → GeCl3NHC(CH3)3 + HCl", "ωB97M-V": 28.0, "PW6B95-D3(BJ)": 30.8, "PBE0-D3(BJ)": 31.2, "r²SCAN-D4": 32.5}, {"member": "GeCl4 + Al(C2H5)3 → GeCl3CH2CH3 + Al(C2H5)2Cl", "ωB97M-V": -137.5, "PW6B95-D3(BJ)": -137.1, "PBE0-D3(BJ)": -137.2, "r²SCAN-D4": -138.3}, {"member": "GeCl4 + Al(CH3)3 → GeCl3CH3 + Al(CH3)2Cl", "ωB97M-V": -123.3, "PW6B95-D3(BJ)": -122.5, "PBE0-D3(BJ)": -122.9, "r²SCAN-D4": -123.9}, {"member": "GeCl4 + Al(N(CH3)2)3 → GeCl3N(CH3)2 + Al(N(CH3)2)2Cl", "note": "Its own record has doubts.", "ωB97M-V": -52.6, "PW6B95-D3(BJ)": -49.3, "PBE0-D3(BJ)": -52.6, "r²SCAN-D4": -51.8}, {"member": "GeCl4 + AlH(CH3)2 → GeHCl3 + Al(CH3)2Cl", "ωB97M-V": -113.5, "PW6B95-D3(BJ)": -113.6, "PBE0-D3(BJ)": -113.2, "r²SCAN-D4": -115.6}, {"member": "GeCl4 + AlH3 → GeHCl3 + AlH2Cl", "note": "Its own record has doubts.", "ωB97M-V": -104.2, "PW6B95-D3(BJ)": -104.6, "PBE0-D3(BJ)": -103.6, "r²SCAN-D4": -106.6}, {"member": "GeCl4 + AlI3 → GeCl3I + AlClI2", "ωB97M-V": -18.4, "PW6B95-D3(BJ)": -18.4, "PBE0-D3(BJ)": -16.8, "r²SCAN-D4": -18.8}, {"member": "GeCl4 + BBr3 → GeBrCl3 + BBr2Cl", "ωB97M-V": -18.1, "PW6B95-D3(BJ)": -18.6, "PBE0-D3(BJ)": -18.2, "r²SCAN-D4": -17.6}, {"member": "GeCl4 + BH3 → GeHCl3 + BH2Cl", "ωB97M-V": -39.9, "PW6B95-D3(BJ)": -42.9, "PBE0-D3(BJ)": -43.4, "r²SCAN-D4": -42.6}, {"member": "GeCl4 + CH3C(O)OH → GeCl3OC(CH3)(O) + HCl", "ωB97M-V": 27.0, "PW6B95-D3(BJ)": 31.4, "PBE0-D3(BJ)": 34.7, "r²SCAN-D4": 28.2}, {"member": "GeCl4 + CH3CH(CH3)OH → GeCl3OCH(CH3)2 + HCl", "ωB97M-V": 12.5, "PW6B95-D3(BJ)": 16.3, "PBE0-D3(BJ)": 18.2, "r²SCAN-D4": 12.4}, {"member": "GeCl4 + CH3CH2OH → GeCl3OCH2CH3 + HCl", "ωB97M-V": 13.5, "PW6B95-D3(BJ)": 17.2, "PBE0-D3(BJ)": 18.9, "r²SCAN-D4": 12.6}, {"member": "GeCl4 + CH3OH → GeCl3OCH3 + HCl", "ωB97M-V": 15.5, "PW6B95-D3(BJ)": 19.3, "PBE0-D3(BJ)": 21.2, "r²SCAN-D4": 14.5}, {"member": "GeCl4 + CH3SH → GeCl3SCH3 + HCl", "ωB97M-V": 7.3, "PW6B95-D3(BJ)": 6.0, "PBE0-D3(BJ)": 3.4, "r²SCAN-D4": 5.8}, {"member": "GeCl4 + Ga(CH3)3 → GeCl3CH3 + Ga(CH3)2Cl", "ωB97M-V": -100.7, "PW6B95-D3(BJ)": -101.8, "PBE0-D3(BJ)": -102.0, "r²SCAN-D4": -102.5}, {"member": "GeCl4 + GeH4 → GeHCl3 + GeH3Cl", "ωB97M-V": -6.6, "PW6B95-D3(BJ)": -7.7, "PBE0-D3(BJ)": -6.9, "r²SCAN-D4": -4.6}, {"member": "GeCl4 + H2O2 → GeCl3OOH + HCl", "ωB97M-V": 28.9, "PW6B95-D3(BJ)": 32.7, "PBE0-D3(BJ)": 35.1, "r²SCAN-D4": 24.4}, {"member": "GeCl4 + HBr → GeBrCl3 + HCl", "ωB97M-V": -6.0, "PW6B95-D3(BJ)": -7.5, "PBE0-D3(BJ)": -7.9, "r²SCAN-D4": -6.0}, {"member": "GeCl4 + HCOOH → GeCl3OCHO + HCl", "ωB97M-V": 31.1, "PW6B95-D3(BJ)": 35.3, "PBE0-D3(BJ)": 38.6, "r²SCAN-D4": 32.1}, {"member": "GeCl4 + HI → GeCl3I + HCl", "ωB97M-V": -6.3, "PW6B95-D3(BJ)": -10.4, "PBE0-D3(BJ)": -11.2, "r²SCAN-D4": -7.0}, {"member": "GeCl4 + HN(CH3)2 → GeCl3N(CH3)2 + HCl", "ωB97M-V": 28.1, "PW6B95-D3(BJ)": 32.8, "PBE0-D3(BJ)": 31.1, "r²SCAN-D4": 30.8}, {"member": "GeCl4 + In(CH3)3 → GeCl3CH3 + In(CH3)2Cl", "ωB97M-V": -112.3, "PW6B95-D3(BJ)": -114.3, "PBE0-D3(BJ)": -114.5, "r²SCAN-D4": -116.7}, {"member": "GeCl4 + N2H4 → GeCl3NHNH2 + HCl", "ωB97M-V": 33.0, "PW6B95-D3(BJ)": 36.0, "PBE0-D3(BJ)": 34.0, "r²SCAN-D4": 31.2}, {"member": "GeCl4 + PH3 → GeCl3PH2 + HCl", "ωB97M-V": 27.3, "PW6B95-D3(BJ)": 25.1, "PBE0-D3(BJ)": 20.5, "r²SCAN-D4": 25.7}, {"member": "GeCl4 + Si2Cl6 → GeCl3SiCl3 + SiCl4", "ωB97M-V": -46.6, "PW6B95-D3(BJ)": -43.1, "PBE0-D3(BJ)": -40.9, "r²SCAN-D4": -44.1}, {"member": "GeCl4 + Si2H6 → GeCl3SiH3 + SiH3Cl", "ωB97M-V": -56.6, "PW6B95-D3(BJ)": -54.5, "PBE0-D3(BJ)": -51.1, "r²SCAN-D4": -51.7}, {"member": "GeCl4 + Si2H6 → GeHCl3 + SiH3SiH2Cl", "ωB97M-V": -26.9, "PW6B95-D3(BJ)": -26.5, "PBE0-D3(BJ)": -26.2, "r²SCAN-D4": -25.1}, {"member": "GeCl4 + SiF4 → GeCl3F + SiClF3", "ωB97M-V": 57.4, "PW6B95-D3(BJ)": 59.9, "PBE0-D3(BJ)": 59.3, "r²SCAN-D4": 56.5}, {"member": "GeCl4 + SiH(CH3)3 → GeHCl3 + SiCl(CH3)3", "ωB97M-V": -57.0, "PW6B95-D3(BJ)": -54.7, "PBE0-D3(BJ)": -55.7, "r²SCAN-D4": -55.7}, {"member": "GeCl4 + SiH2Cl2 → GeCl3SiHCl2 + HCl", "ωB97M-V": 46.8, "PW6B95-D3(BJ)": 42.4, "PBE0-D3(BJ)": 36.5, "r²SCAN-D4": 43.5}, {"member": "GeCl4 + SiH2Cl2 → GeHCl3 + SiHCl3", "ωB97M-V": -35.9, "PW6B95-D3(BJ)": -34.8, "PBE0-D3(BJ)": -35.0, "r²SCAN-D4": -35.7}, {"member": "GeCl4 + SiH2I2 → GeCl3I + SiH2ClI", "ωB97M-V": -21.9, "PW6B95-D3(BJ)": -22.4, "PBE0-D3(BJ)": -20.4, "r²SCAN-D4": -21.1}, {"member": "GeCl4 + SiH3N(CH3)2 → GeCl3N(CH3)2 + SiH3Cl", "note": "Its own record has doubts.", "ωB97M-V": -11.5, "PW6B95-D3(BJ)": -9.4, "PBE0-D3(BJ)": -10.9, "r²SCAN-D4": -11.6}, {"member": "GeCl4 + SiH4 → GeCl3SiH3 + HCl", "ωB97M-V": 36.2, "PW6B95-D3(BJ)": 32.5, "PBE0-D3(BJ)": 26.8, "r²SCAN-D4": 33.8}, {"member": "GeCl4 + SiHCl3 → GeCl3SiCl3 + HCl", "ωB97M-V": 48.4, "PW6B95-D3(BJ)": 44.0, "PBE0-D3(BJ)": 38.0, "r²SCAN-D4": 45.3}, {"member": "GeCl4 + Zn(C2H5)2 → GeCl3CH2CH3 + Zn(C2H5)Cl", "ωB97M-V": -125.0, "PW6B95-D3(BJ)": -124.9, "PBE0-D3(BJ)": -125.4, "r²SCAN-D4": -123.7}], "agreement": {"margin": 4.0, "all methods": {"on_each_member's_sign": {"agree": 36, "disagree": 0, "too_close_to_tell": 1}, "on_each_pair's_order": {"agree": 599, "disagree": 6, "too_close_to_tell": 61}}, "PW6B95-D3(BJ) against ωB97M-V": {"on_each_member's_sign": {"agree": 37, "disagree": 0}, "on_each_pair's_order": {"agree": 614, "disagree": 0, "too_close_to_tell": 52}, "mean_difference": 0.73, "mean_absolute_difference_as_percent_of_the_mean_size": 5.2, "mean_absolute_difference_in_changes_between_members_as_percent_of_their_mean_size": 5.0}, "PBE0-D3(BJ) against ωB97M-V": {"on_each_member's_sign": {"agree": 36, "disagree": 0, "too_close_to_tell": 1}, "on_each_pair's_order": {"agree": 600, "disagree": 6, "too_close_to_tell": 60}, "mean_difference": 0.386, "mean_absolute_difference_as_percent_of_the_mean_size": 7.4, "mean_absolute_difference_in_changes_between_members_as_percent_of_their_mean_size": 8.0}, "r²SCAN-D4 against ωB97M-V": {"on_each_member's_sign": {"agree": 37, "disagree": 0}, "on_each_pair's_order": {"agree": 616, "disagree": 0, "too_close_to_tell": 50}, "mean_difference": -0.235, "mean_absolute_difference_as_percent_of_the_mean_size": 3.9, "mean_absolute_difference_in_changes_between_members_as_percent_of_their_mean_size": 4.0}}}, {"quantity": "the enthalpy of the fastest path's highest saddle over the free reactants at 298 K, in kJ/mol", "methods_and_checks": ["Single points in def2-TZVPD in PySCF, on ωB97X-D3(BJ) structures (or in a few cases ωB97X-V's) that the learned potential OrbMol-v2 proposed, with harmonic thermal terms. Each is one reaction of free molecules in the gas, which was listed by rule, and the pair may react faster in another way. Against measurements on small molecules, ωB97M-V missed three of our five marks. Its reaction enthalpies are off by 7 kJ/mol on average (8%) in 27 cases with no transition metal, which passed, and by 20 (24%) in 14 with one, which missed. Its 16 rates of abstraction are off threefold on average, which passed. Its 12 other rates are off twentyfold, and their changes between like cases by 106%, which missed. The worst are its only two of transition metals: Ti(NMe2)4 with NH3 is ten million times too slow, for no known reason, and Fe(CO)4 with H2, which changes spin, 20,000 times too fast. Its 20 activation energies are off by 7 kJ/mol (42%), which missed. In that order CCSD(T), which lacks that Ti case, is off by 6%, 16%, elevenfold, eightfold and 21%. Four more cases have no calculated rate. Nearly all the rates are of silanes and germanes, and none is of Mo, W, Ru, Rh or Ir, nor of an exchange between centres, a silylation, an addition to an oxo or a transfer of O."], "members": [{"member": "GeCl4 + (CH3)2NNH2 → GeCl3NHN(CH3)2 + HCl", "ωB97M-V": 55.7, "PW6B95-D3(BJ)": 60.7, "PBE0-D3(BJ)": 49.2, "r²SCAN-D4": 47.6}, {"member": "GeCl4 + (CH3)3CNH2 → GeCl3NHC(CH3)3 + HCl", "ωB97M-V": 40.5, "PW6B95-D3(BJ)": 43.8, "PBE0-D3(BJ)": 34.1, "r²SCAN-D4": 35.0}, {"member": "GeCl4 + Al(C2H5)3 → GeCl3CH2CH3 + Al(C2H5)2Cl", "ωB97M-V": 41.7, "PW6B95-D3(BJ)": 33.3, "PBE0-D3(BJ)": 35.3, "r²SCAN-D4": 36.0}, {"member": "GeCl4 + Al(CH3)3 → GeCl3CH3 + Al(CH3)2Cl", "ωB97M-V": 45.4, "PW6B95-D3(BJ)": 39.1, "PBE0-D3(BJ)": 38.3, "r²SCAN-D4": 39.0}, {"member": "GeCl4 + Al(N(CH3)2)3 → GeCl3N(CH3)2 + Al(N(CH3)2)2Cl", "note": "Its own record has doubts.", "ωB97M-V": -7.3, "PW6B95-D3(BJ)": -7.7, "PBE0-D3(BJ)": -5.2, "r²SCAN-D4": -1.2}, {"member": "GeCl4 + AlH3 → GeHCl3 + AlH2Cl", "note": "Its own record has doubts.", "ωB97M-V": -9.6, "PW6B95-D3(BJ)": -15.7, "PBE0-D3(BJ)": -17.5, "r²SCAN-D4": -16.2}, {"member": "GeCl4 + AlI3 → GeCl3I + AlClI2", "ωB97M-V": 35.8, "PW6B95-D3(BJ)": 24.3, "PBE0-D3(BJ)": 24.5, "r²SCAN-D4": 33.0}, {"member": "GeCl4 + BBr3 → GeBrCl3 + BBr2Cl", "ωB97M-V": 101.3, "PW6B95-D3(BJ)": 97.6, "PBE0-D3(BJ)": 91.1, "r²SCAN-D4": 100.5}, {"member": "GeCl4 + BH3 → GeHCl3 + BH2Cl", "ωB97M-V": 44.7, "PW6B95-D3(BJ)": 31.8, "PBE0-D3(BJ)": 24.3, "r²SCAN-D4": 27.1}, {"member": "GeCl4 + CH3C(O)OH → GeCl3OC(CH3)(O) + HCl", "ωB97M-V": 59.1, "PW6B95-D3(BJ)": 62.5, "PBE0-D3(BJ)": 53.2, "r²SCAN-D4": 44.2}, {"member": "GeCl4 + CH3CH(CH3)OH → GeCl3OCH(CH3)2 + HCl", "ωB97M-V": 56.6, "PW6B95-D3(BJ)": 60.2, "PBE0-D3(BJ)": 53.0, "r²SCAN-D4": 46.0}, {"member": "GeCl4 + CH3CH2OH → GeCl3OCH2CH3 + HCl", "ωB97M-V": 60.1, "PW6B95-D3(BJ)": 63.4, "PBE0-D3(BJ)": 56.3, "r²SCAN-D4": 49.0}, {"member": "GeCl4 + CH3OH → GeCl3OCH3 + HCl", "ωB97M-V": 66.3, "PW6B95-D3(BJ)": 70.6, "PBE0-D3(BJ)": 62.7, "r²SCAN-D4": 54.3}, {"member": "GeCl4 + CH3SH → GeCl3SCH3 + HCl", "ωB97M-V": 98.2, "PW6B95-D3(BJ)": 89.1, "PBE0-D3(BJ)": 75.8, "r²SCAN-D4": 73.4}, {"member": "GeCl4 + Ga(CH3)3 → GeCl3CH3 + Ga(CH3)2Cl", "ωB97M-V": 73.8, "PW6B95-D3(BJ)": 69.6, "PBE0-D3(BJ)": 67.7, "r²SCAN-D4": 65.5}, {"member": "GeCl4 + GeH4 → GeHCl3 + GeH3Cl", "ωB97M-V": 184.3, "PW6B95-D3(BJ)": 172.7, "PBE0-D3(BJ)": 167.5, "r²SCAN-D4": 168.2}, {"member": "GeCl4 + H2O2 → GeCl3OOH + HCl", "ωB97M-V": 92.5, "PW6B95-D3(BJ)": 94.3, "PBE0-D3(BJ)": 86.1, "r²SCAN-D4": 72.3}, {"member": "GeCl4 + HBr → GeBrCl3 + HCl", "ωB97M-V": 137.0, "PW6B95-D3(BJ)": 126.7, "PBE0-D3(BJ)": 115.9, "r²SCAN-D4": 112.0}, {"member": "GeCl4 + HCOOH → GeCl3OCHO + HCl", "ωB97M-V": 71.6, "PW6B95-D3(BJ)": 74.8, "PBE0-D3(BJ)": 65.3, "r²SCAN-D4": 56.4}, {"member": "GeCl4 + HI → GeCl3I + HCl", "ωB97M-V": 144.5, "PW6B95-D3(BJ)": 129.0, "PBE0-D3(BJ)": 117.4, "r²SCAN-D4": 115.4}, {"member": "GeCl4 + HN(CH3)2 → GeCl3N(CH3)2 + HCl", "ωB97M-V": 22.6, "PW6B95-D3(BJ)": 30.0, "PBE0-D3(BJ)": 17.4, "r²SCAN-D4": 15.2}, {"member": "GeCl4 + In(CH3)3 → GeCl3CH3 + In(CH3)2Cl", "ωB97M-V": 63.4, "PW6B95-D3(BJ)": 59.6, "PBE0-D3(BJ)": 60.2, "r²SCAN-D4": 56.7}, {"member": "GeCl4 + N2H4 → GeCl3NHNH2 + HCl", "ωB97M-V": 48.5, "PW6B95-D3(BJ)": 52.2, "PBE0-D3(BJ)": 39.5, "r²SCAN-D4": 33.7}, {"member": "GeCl4 + PH3 → GeCl3PH2 + HCl", "ωB97M-V": 153.3, "PW6B95-D3(BJ)": 140.0, "PBE0-D3(BJ)": 125.3, "r²SCAN-D4": 125.5}, {"member": "GeCl4 + Si2Cl6 → GeCl3SiCl3 + SiCl4", "ωB97M-V": 297.9, "PW6B95-D3(BJ)": 282.9, "PBE0-D3(BJ)": 290.2, "r²SCAN-D4": 295.5}, {"member": "GeCl4 + Si2H6 → GeCl3SiH3 + SiH3Cl", "ωB97M-V": 219.0, "PW6B95-D3(BJ)": 200.3, "PBE0-D3(BJ)": 201.0, "r²SCAN-D4": 205.5}, {"member": "GeCl4 + Si2H6 → GeHCl3 + SiH3SiH2Cl", "ωB97M-V": 170.1, "PW6B95-D3(BJ)": 158.9, "PBE0-D3(BJ)": 155.2, "r²SCAN-D4": 158.4}, {"member": "GeCl4 + SiF4 → GeCl3F + SiClF3", "ωB97M-V": 162.8, "PW6B95-D3(BJ)": 161.4, "PBE0-D3(BJ)": 165.0, "r²SCAN-D4": 158.0}, {"member": "GeCl4 + SiH(CH3)3 → GeHCl3 + SiCl(CH3)3", "ωB97M-V": 141.6, "PW6B95-D3(BJ)": 134.4, "PBE0-D3(BJ)": 129.8, "r²SCAN-D4": 131.0}, {"member": "GeCl4 + SiH2Cl2 → GeCl3SiHCl2 + HCl", "ωB97M-V": 257.2, "PW6B95-D3(BJ)": 239.3, "PBE0-D3(BJ)": 225.6, "r²SCAN-D4": 224.7}, {"member": "GeCl4 + SiH2Cl2 → GeHCl3 + SiHCl3", "ωB97M-V": 167.7, "PW6B95-D3(BJ)": 154.9, "PBE0-D3(BJ)": 148.8, "r²SCAN-D4": 149.5}, {"member": "GeCl4 + SiH2I2 → GeCl3I + SiH2ClI", "ωB97M-V": 147.2, "PW6B95-D3(BJ)": 131.5, "PBE0-D3(BJ)": 129.5, "r²SCAN-D4": 136.6}, {"member": "GeCl4 + SiH3N(CH3)2 → GeCl3N(CH3)2 + SiH3Cl", "note": "Its own record has doubts.", "ωB97M-V": 51.4, "PW6B95-D3(BJ)": 50.9, "PBE0-D3(BJ)": 48.8, "r²SCAN-D4": 51.6}, {"member": "GeCl4 + SiH4 → GeCl3SiH3 + HCl", "ωB97M-V": 243.9, "PW6B95-D3(BJ)": 227.9, "PBE0-D3(BJ)": 214.3, "r²SCAN-D4": 214.2}, {"member": "GeCl4 + SiHCl3 → GeCl3SiCl3 + HCl", "ωB97M-V": 271.1, "PW6B95-D3(BJ)": 252.6, "PBE0-D3(BJ)": 239.7, "r²SCAN-D4": 238.7}, {"member": "GeCl4 + Zn(C2H5)2 → GeCl3CH2CH3 + Zn(C2H5)Cl", "ωB97M-V": 61.8, "PW6B95-D3(BJ)": 53.2, "PBE0-D3(BJ)": 56.0, "r²SCAN-D4": 53.1}], "agreement": {"margin": 4.0, "all methods": {"on_each_member's_sign": {"agree": 35, "disagree": 0, "too_close_to_tell": 1}, "on_each_pair's_order": {"agree": 569, "disagree": 17, "too_close_to_tell": 44}}, "PW6B95-D3(BJ) against ωB97M-V": {"on_each_member's_sign": {"agree": 36, "disagree": 0}, "on_each_pair's_order": {"agree": 587, "disagree": 7, "too_close_to_tell": 36}, "mean_difference": -6.16, "mean_absolute_difference_as_percent_of_the_mean_size": 7.7, "mean_absolute_difference_in_changes_between_members_as_percent_of_their_mean_size": 10.4}, "PBE0-D3(BJ) against ωB97M-V": {"on_each_member's_sign": {"agree": 36, "disagree": 0}, "on_each_pair's_order": {"agree": 594, "disagree": 6, "too_close_to_tell": 30}, "mean_difference": -12.0, "mean_absolute_difference_as_percent_of_the_mean_size": 11.2, "mean_absolute_difference_in_changes_between_members_as_percent_of_their_mean_size": 11.9}, "r²SCAN-D4 against ωB97M-V": {"on_each_member's_sign": {"agree": 35, "disagree": 0, "too_close_to_tell": 1}, "on_each_pair's_order": {"agree": 582, "disagree": 7, "too_close_to_tell": 41}, "mean_difference": -13.0, "mean_absolute_difference_as_percent_of_the_mean_size": 12.3, "mean_absolute_difference_in_changes_between_members_as_percent_of_their_mean_size": 12.3}}}]}